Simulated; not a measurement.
{"series": "Ni in place of Cu at the dislocations of Cu", "what_changes": "the dislocation", "about": "These values are gathered from the members' own records, and the series may have further members that aren't given here. A pair of members is compared in the methods that have both. The methods disagree on it if two put it in opposite orders, each by more than any stated margin, and it's otherwise too close to tell if one is within that margin. Signs are counted likewise. A percentage is null where the mean size is within the margin. Agreement between methods doesn't show that they're right.", "quantities": [{"quantity": "the binding energy at the best place found, in eV (positive for attraction)", "methods_and_checks": ["Plane-wave PAW DFT, on periodic arrays of dislocations 1 to 4 nm apart. PBEsol relaxed the structures, or RPBE those of Fe, Co and Ni, and the other methods are single points. This kind of calculation narrowly missed its check against measurements. r²SCAN gave 9 of 13 bindings within a factor of 1.5 (median error 18%), while H in Al, N in Fe, O in Ta and Ag in Al were 36 to 70% too weak. Differences between like cases had 13 of 16 signs right, but a median error of 53%, where 50% was allowed. That covers only the hosts Al, Fe, Ni, Cu, Ag, Ta and W."], "members": [{"member": "1/2⟨110⟩ 60° dislocation", "PBEsol": 0.04, "r²SCAN": 0.04, "RPBE": 0.04}, {"member": "1/2⟨110⟩ edge dislocation", "PBEsol": 0.03, "r²SCAN": 0.03, "RPBE": 0.02}], "agreement": {"margin": 0.03, "all methods": {"on_each_member's_sign": {"agree": 1, "disagree": 0, "too_close_to_tell": 1}, "on_each_pair's_order": {"agree": 0, "disagree": 0, "too_close_to_tell": 1}}, "r²SCAN against PBEsol": {"on_each_member's_sign": {"agree": 1, "disagree": 0, "too_close_to_tell": 1}, "on_each_pair's_order": {"agree": 0, "disagree": 0, "too_close_to_tell": 1}, "mean_difference": 0.0, "mean_absolute_difference_as_percent_of_the_mean_size": 0.0, "mean_absolute_difference_in_changes_between_members_as_percent_of_their_mean_size": null}, "RPBE against PBEsol": {"on_each_member's_sign": {"agree": 1, "disagree": 0, "too_close_to_tell": 1}, "on_each_pair's_order": {"agree": 0, "disagree": 0, "too_close_to_tell": 1}, "mean_difference": -0.005, "mean_absolute_difference_as_percent_of_the_mean_size": 14.3, "mean_absolute_difference_in_changes_between_members_as_percent_of_their_mean_size": null}}}]}